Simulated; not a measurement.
{"formula": "K8At3Br4", "space_group": "C2/m", "property": "Bader charges", "method": {"name": "r²SCAN+rVV10, with Bader's analysis of the density", "program": "our DFT code", "known_error": "In our tests on over 100 crystals, our DFT code's and VASP's mean charges of an element differed by 0.01 e in the median, and by about 0.3 e at most, in perchlorates, where our DFT code's match a calculation with all the electrons."}, "notes": ["A Bader charge is not an oxidation state: in a salt it's usually smaller, and in an alloy it also counts how the atoms share the space.", "Our own script averages the atoms' charges, and gives any maximum of the density on a bond between two like atoms of a non-metal or metalloid to those atoms.", "Electrons between the atoms, as in an electride, count as an atom's unless the density has a maximum there.", "The values leave out spin–orbit coupling.", "The remaining notes are on the crystal's structure and ground state.", "Nearly all the compounds of At from which the hull is built are copies of like elements' compounds, so a missing competing phase is likelier than usual.", "Spin–orbit coupling, left out unless a result names it, is strong in At. In our r²SCAN tests it raised four astatides' formation energies by 0.2 eV per At atom, lowered KAtF₄'s by as much, and narrowed the astatides' gaps by up to 0.9 eV."], "caution": "The crystal's structure or ground state is in some doubt; see the notes after the results.", "structure": {"cell": {"a": 13.74, "b": 13.726, "c": 9.679, "beta": 134.87}, "sites": [["K", "4g", 0, 0.2587, 0], ["K", "4h", 0, 0.2539, 0.5], ["K", "4i", 0.2648, 0, 0.5179], ["K", "4i", 0.2607, 0, 0.0056], ["At", "2a", 0, 0, 0], ["At", "4f", 0.25, 0.25, 0.5], ["Br", "2b", 0, 0.5, 0], ["Br", "2d", 0, 0.5, 0.5], ["Br", "4e", 0.25, 0.25, 0]], "relaxed_in": "r²SCAN+rVV10", "starting_structure": "a guess, made by putting other elements into another crystal's structure, with its cell estimated from like compounds, by learned potentials and a fit to DFT's volumes"}, "values": {"mean_charges_e": {"K": 0.81, "At": -0.82, "Br": -0.88}, "mean_basin_volumes_Å3": {"K": 24.8, "At": 66.8, "Br": 53.0}, "electrons_outside_the_atoms_per_formula_unit": 0.51}, "ground_state": {"method": "r²SCAN+rVV10", "program": "our DFT code", "energy_above_hull_meV_per_atom": 54, "magnetic_order": "ferromagnetic", "kind_of_order_is_decided_in_this_method": false}, "notes_on_the_results": {"notes": ["The density has maxima away from the nuclei, whose 0.51 electrons per formula unit belong to no atom.", "The basins leave out 6% of the cell, where the density is under 0.001 electrons per bohr³ or belongs to no atom.", "The remaining notes are on the crystal's structure and ground state.", "The magnetic order is undecided, since a rougher run with opposed spins, which are slight within the atomic spheres, ended near or below parallel spins and wasn't followed up. DFT often gives a metal weak moments that the real one lacks, so this one's may not be real.", "The ground state's bands, in r²SCAN+rVV10, touch or overlap only slightly, and that functional can close a real gap."]}, "run_times": {"this_property": ["Our DFT code, r²SCAN+rVV10 single point with Bader charges (15 atoms, 5×5×5 k-mesh, spin-polarised): 3.1 min on 16 vCPUs (Intel Xeon)."]}}